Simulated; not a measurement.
{"step": "SiFN(CH3)2* → N(CH3)2* + SiF*", "face": "C54-TiSi₂(131)", "method": "r²SCAN+rVV10 single points in two plane-wave PAW programs, our DFT code and VASP 6.6.1 (at 600 eV, mostly on its GW or hard potentials, with real-space projectors and from a rough start in RPBE), on a saddle and the minima on its two sides, as rev-vdW-DF2 made them from a learned potential's path. They share the slab of 72 atoms, the k-mesh and the smearing. Both values are without spin, so that they can be compared. rev-vdW-DF2 found no moment at the saddle, though r²SCAN may have a lower, magnetic state. The minima needn't be the lowest states of the reactants and products, and a star marks what is adsorbed. This tests the programs, and says nothing of the functional's own error.", "bonded": {"before": "N to 1 Ti; Si to 3 Si and 2 Ti", "top": "N to 1 Ti; Si to 3 Si and 2 Ti", "after": "N to 1 Ti; Si to 3 Si and 2 Ti"}, "top_above_the_minimum_before_it_eV": {"our DFT code": 0.407, "VASP": 0.405, "difference": "0.002 eV, 0.5% of their mean size"}, "top_above_the_minimum_after_it_eV": {"our DFT code": 0.037, "VASP": 0.039, "difference": "0.002 eV, of values near zero"}, "run_times": ["r²SCAN+rVV10 single point on a slab in our DFT code, with a search for lower electronic states, 3 runs (83 atoms): 109 to 216 s each on 16 vCPUs (AMD EPYC, Intel Xeon)."]}